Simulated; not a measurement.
{"formula": "Zr2Ta3Rh", "space_group": "P6_3/mmc", "property": "Bader charges", "method": {"name": "r²SCAN, with Bader's analysis of the density", "program": "our DFT code", "known_error": "In our tests on over 100 crystals, our DFT code's and VASP's mean charges of an element differed by 0.01 e in the median, and by about 0.3 e at most, in perchlorates, where our DFT code's match a calculation with all the electrons."}, "notes": ["A Bader charge is not an oxidation state: in a salt it's usually smaller, and in an alloy it also counts how the atoms share the space.", "Our own script averages the atoms' charges, and gives any maximum of the density on a bond between two like atoms of a non-metal or metalloid to those atoms.", "Electrons between the atoms, as in an electride, count as an atom's unless the density has a maximum there.", "The values leave out spin–orbit coupling."], "values": {"mean_charges_e": {"Zr": 1.33, "Ta": -0.23, "Rh": -1.95}, "mean_basin_volumes_Å3": {"Zr": 15.8, "Ta": 20.3, "Rh": 23.2}}, "structure": {"cell": {"a": 5.578, "c": 8.584}, "sites": [["Zr", "4f", "1/3", "2/3", 0.059], ["Ta", "6h", 0.8312, 0.6624, 0.25], ["Rh", "2a", 0, 0, 0]], "relaxed_in": "r²SCAN", "starting_structure": "a guess, made by putting other elements into another crystal's structure, and relaxing or resizing it with learned potentials"}, "ground_state": {"method": "r²SCAN", "program": "our DFT code", "energy_above_hull_meV_per_atom": 0, "magnetic_order": "none"}, "run_times": {"this_property": ["Our DFT code, r²SCAN single point with Bader charges (12 atoms, 486 k-points): 45 s on 4 vCPUs (AMD EPYC)."]}}